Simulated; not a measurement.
{"formula": "PrHoSe3", "space_group": "Cmcm", "property": "Bader charges", "method": {"name": "r²SCAN+rVV10, with Bader's analysis of the density", "program": "our DFT code", "known_error": "In our tests on ten compounds of lanthanides with 4f in the core, our DFT code's charge on the lanthanide was 0.03 to 0.08 e higher than VASP's, and no other element's differed by more."}, "notes": ["A Bader charge is not an oxidation state: in a salt it's usually smaller, and in an alloy it also counts how the atoms share the space.", "Our own script averages the atoms' charges, and gives any maximum of the density on a bond between two like atoms of a non-metal or metalloid to those atoms.", "The remaining notes are on the crystal's structure and ground state.", "Pr and Ho are calculated as trivalent, with their 4f electrons held in the core, so those moments and levels are left out. Their PAW files are pslibrary's, regenerated with an added f projector that was set by agreement with VASP."], "caution": "The crystal's structure or ground state is in some doubt; see the notes after the results.", "structure": {"cell": {"a": 4.044, "b": 13.152, "c": 10.006}, "sites": [["Pr", "4c", 0, 0.252, 0.25], ["Ho", "4a", 0, 0, 0], ["Se", "4c", 0, 0.9133, 0.25], ["Se", "8f", 0, 0.3564, 0.5637]], "relaxed_in": "r²SCAN+rVV10", "starting_structure": "a guess, made by putting other elements into another crystal's structure, and relaxing or resizing it with learned potentials"}, "values": {"mean_charges_e": {"Pr": 1.89, "Ho": 1.88, "Se": -1.26}, "mean_basin_volumes_Å3": {"Pr": 20.5, "Ho": 15.7, "Se": 32.3}}, "ground_state": {"method": "r²SCAN+rVV10", "program": "our DFT code", "energy_above_hull_meV_per_atom": 0, "magnetic_order_without_4f_moments": "none"}, "notes_on_the_results": {"notes": ["The remaining notes are on the crystal's structure and ground state.", "At its size, the gap in r²SCAN+rVV10 is typically 20 to 40% too narrow, by our tests, and can be under half the real one."]}, "run_times": {"this_property": ["Our DFT code, r²SCAN+rVV10 single point with Bader charges (10 atoms, 162 k-points): 18 s on 4 vCPUs (AMD EPYC)."]}}